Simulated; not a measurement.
{"material": "P4₂/mnm IrO₂(110) on Fm-3m Cs₂ZrCl₆(100)", "family": "metals on semiconductors and insulators", "design": {"substrate": "Cs2ZrCl6", "film": "IrO2", "fit": 1}, "method": "One abrupt interface between two stoichiometric slabs in vacuum, at 0 K, with the film strained to the substrate. Indices are on the axes of each space group's standard setting. Each crystal was relaxed beforehand in r²SCAN+rVV10 in VASP. The learned potential PET-MAD ranked its faces and endings, and with D3 chose the arrangement, and but for magnetic metals and some other magnets set the film's thinning and inner displacements and each slab's far face, which DFT holds as they are. r²SCAN+rVV10 in our DFT code (PAW, 480 eV, dipole correction) relaxed up to 6 Å on each side of the interface, and the same atoms of each slab alone, for up to three pairs of endings. The values are those of the pair with the highest work of separation less the cost of its two cuts, which is the potential's less what the bare slabs gain in DFT. Band edges are those of the unstrained bulk crystals in HSE06, plus any spin–orbit shift from r²SCAN in VASP, lined up by the atoms' potentials in each slab's middle, and followed to the interface along any field there.", "check_against_measurements": {"summary": "The barriers were compared with published measurements on 249 pairs, whatever face was measured and with a pair's two barriers related by its measured gap, and were 0.45 eV off for electrons and 0.53 for holes (root mean square), with the largest misses on wide gaps. Their differences between two substrates under one metal beat predicting none, though for electrons only narrowly without the gaps of over 5 eV, but those between two metals on one substrate didn't: they were 0.44 eV off against 0.38, though 70% of those measured at 0.2 eV or more had the right sign. The works were compared with those of 62 pairs, mostly from liquid drops on ceramics or glass and then raised by 28% (the median by which the solid metals' calculated surface energies exceed their liquids' measured surface tensions), and were 0.76 J/m² too high on average, most of all on nitrides, SiC and diamond, and their differences were worse than predicting none (1.04 against 0.54 J/m²). The dipole is unchecked. Where two metals' barriers were calculated to differ by 0.65 eV or more, the measured difference was typically a third of that, so a ranking of metals is the calculation's, and may not hold in real contacts. The 25 electron barriers that were calculated at 0.6 eV or less, with 1.5 eV or more for holes, were 0.5 eV too low on average. About a fifth of the library was added after this comparison: most of its magnets, ordered alloys and semimetals, every crystal of over 24 atoms, and those with Pr, Nd or a noble gas. Eleven electron barriers with those metals, seven of them Cr's, were then 0.77 eV off, or 0.43 without Cr on BN, which was 2.2 eV too low. Three more were stopped unfinished.", "properties": {"electron barrier": {"bar": "missed, with an error in a change of substrate of 0.63 eV, against a bar of 0.40 and 1.31 for predicting no change", "least_change_taken_as_resolved": "0.65 eV"}, "hole barrier": {"bar": "missed, with an error in a change of substrate of 0.80 eV, against a bar of 0.40 and 1.71 for predicting no change", "least_change_taken_as_resolved": "0.8 eV"}}, "failed": {"a barrier's change between two metals on one substrate": "an error of 0.44 eV, against a bar of 0.40 and 0.38 for predicting no change", "work of separation": "an error in a change of 1.04 J/m², against a bar of 0.45 and 0.54 for predicting no change"}}, "known_limit": "Against measurements of liquid metals on crystals with a gap, this method's works of separation did worse than predicting no change. They are those of ideal, clean faces, and can be many times the measured ones, above all on diamond, SiC and nitrides. Our DFT code often warns that a k-mesh, which is shifted off Γ, lacks the crystal's symmetry. For 107 bulk crystals with that warning, the HSE06 gaps were within 0.1 eV of VASP's. Its effect on the slabs is untested.", "warnings": ["Nothing tests how far the two crystals would react in time, or whether this interface could be grown. Other faces, endings or oxygen contents can give very different values."], "caution": "Some of these results are doubtful; see the notes after them.", "substrate": {"formula": "Cs2ZrCl6", "space_group": "Fm-3m", "lattice_lengths_A": [10.317, 10.317, 10.317], "face": "(100)", "cells_in_the_ending": 1, "outer_planes_before_relaxing": "CsCl, ZrCl₄ at 2.6 Å (the cut goes through a plane of Cs₂Cl₂, and leaves it partly filled, with CsCl)", "on_the_relaxed_bare_face": "each element's outermost atom lies at a depth of 0.0 Å for Cl, 0.2 Å for Cs and 2.5 Å for Zr", "hse06_gap_eV": 4.92, "r2scan_rvv10_gap_without_spin_orbit_coupling_eV": 4.04, "spin_orbit_coupling_included": true, "bare_ionisation_energy_eV": 6.62, "bare_electron_affinity_eV": 1.69}, "film": {"formula": "IrO2", "space_group": "P4_2/mnm", "lattice_lengths_A": [4.47, 4.47, 3.159], "face": "(110)", "cells_in_the_ending": 1, "outer_planes_before_relaxing": "O, Ir₂O₂ at 1.2 Å, O at 2.4 Å", "on_the_relaxed_bare_face": "each element's outermost atom lies at a depth of 0.0 Å for O and 1.1 Å for Ir", "note": "The lattice lengths are the unstrained crystal's, and the bare levels the strained film's.", "bare_work_function_eV": 6.16}, "fit": "5 cells of IrO₂(110) on 2 of Cs₂ZrCl₆(100), with [1-11] along [011], in 106.4 Å² and 192 atoms; the film is strained by +3.3% and +3.2% in the plane and −1.2% along its normal", "values": {"electron_barrier_eV": 1.49, "hole_barrier_eV": 3.43, "work_of_separation_J_per_m2": 0.54, "shortest_distance_across_A": 2.39, "interface_dipole_eV": 2.97}, "standard_errors": {}, "definitions": {"electron_barrier_eV": "The substrate's conduction edge less the Fermi level.", "hole_barrier_eV": "The Fermi level less the substrate's valence edge.", "work_of_separation_J_per_m2": "The energy to part the interface into two relaxed slabs, with the film still strained.", "shortest_distance_across_A": "The shortest distance between an atom of the substrate and one of the film.", "interface_dipole_eV": "How far joining raises the film's levels against the substrate's, from where a common vacuum level puts them."}, "search": ["the learned potential PET-MAD, with D3's dispersion, relaxed 32 placings, and has a work of separation of 0.36 J/m² for this one", "Cs₂ZrCl₆ ends, before relaxing and in one cell of its face, in CsCl, ZrCl₄ at 2.6 Å (the cut goes through a plane of Cs₂Cl₂, and leaves it partly filled, with CsCl)", "IrO₂ ends, before relaxing and in one cell of its face, in O, Ir₂O₂ at 1.2 Å, O at 2.4 Å"], "other_endings": [], "bonding": "shortest distance across 2.39 Å (Ir–Cl, the film's atom first); contacts within 1.17 times their covalent radii and 0.7 Å of both atoms' shortest: Ir–Cl 1.9 per nm² at 2.39–2.42 Å, O–Cs 3.8 per nm² at 2.80–2.97 Å, Ir–Cs 0.9 per nm² at 3.51 Å", "structure": {"cell_A": [[7.295, 0.0, 0.0], [0.0, 14.591, 0.0], [0.0, 0.0, 48.0]], "symbols": "Cs Cl Zr Cl Cl Cl Cl Cl Cs Cs Cl Zr Cl Cl Cl Cl Cl Cs Cs Cl Zr Cl Cl Cl Cl Cl Cs Cs Cl Zr Cl Cl Cl Cl Cl Cs Cs Cl Zr Cl Cl Cl Cl Cl Cs Cs Cl Zr Cl Cl Cl Cl Cl Cs Cs Cl Zr Cl Cl Cl Cl Cl Cs Cs Cl Zr Cl Cl Cl Cl Cl Cs O Ir Ir O O O O Ir Ir O O O O Ir Ir O O O O Ir Ir O O O O Ir Ir O O O O Ir Ir O O O O Ir Ir O O O O Ir Ir O O O O Ir Ir O O O O Ir Ir O O O O Ir Ir O O O O Ir Ir O O O O Ir Ir O O O O Ir Ir O O O O Ir Ir O O O O Ir Ir O O O O Ir Ir O O O O Ir Ir O O O O Ir Ir O O O O Ir Ir O O O", "substrate_atoms": 72, "positions_from_the_learned_potential_A": [[3.63, 14.59, 7.0], [3.64, 3.64, 6.76], [3.65, 3.65, 9.26], [1.9, 5.39, 9.28], [5.39, 1.89, 9.28], [1.91, 1.89, 9.29], [5.39, 5.4, 9.27], [3.65, 3.65, 11.74], [0.01, 3.65, 11.86], [3.65, 14.59, 11.92], [7.29, 14.59, 12.02], [0.0, 0.0, 14.5], [5.55, 1.75, 14.5], [1.75, 5.55, 14.5], [5.55, 5.55, 14.5], [1.75, 1.75, 14.5], [0.0, 0.0, 16.97], [3.65, 0.0, 17.08], [7.3, 3.65, 17.08], [3.65, 3.65, 17.18], [3.65, 3.65, 19.65], [1.9, 5.4, 19.65], [5.4, 1.9, 19.65], [1.9, 1.9, 19.65], [5.4, 5.4, 19.65], [3.66, 3.73, 22.12], [0.01, 3.89, 22.35], [3.58, 0.01, 22.18], [7.2, 0.0, 22.2], [7.18, 0.12, 24.68], [5.4, 1.78, 24.44], [2.33, 5.44, 25.1], [6.2, 5.04, 25.59], [1.61, 1.86, 24.51], [7.05, 0.31, 27.14], [3.45, 2.78, 27.11], [3.63, 7.29, 7.0], [3.64, 10.94, 6.76], [3.65, 10.94, 9.26], [1.9, 12.69, 9.28], [5.39, 9.19, 9.28], [1.91, 9.19, 9.29], [5.39, 12.69, 9.27], [3.65, 10.94, 11.74], [0.01, 10.94, 11.86], [3.65, 7.29, 11.92], [7.29, 7.29, 12.02], [0.0, 7.3, 14.5], [5.55, 9.05, 14.5], [1.75, 12.84, 14.5], [5.55, 12.84, 14.5], [1.75, 9.05, 14.5], [0.0, 7.3, 16.97], [3.65, 7.3, 17.08], [-0.0, 10.94, 17.08], [3.65, 10.94, 17.18], [3.65, 10.94, 19.65], [1.9, 12.69, 19.65], [5.4, 9.19, 19.65], [1.9, 9.19, 19.65], [5.4, 12.69, 19.65], [3.65, 10.88, 22.14], [0.02, 11.09, 22.17], [3.85, 7.27, 22.6], [0.36, 7.76, 23.72], [0.5, 6.83, 26.04], [5.98, 8.28, 26.66], [1.73, 13.03, 24.7], [5.55, 12.83, 24.7], [2.13, 8.39, 27.0], [1.02, 5.38, 28.29], [0.21, 11.3, 27.13], [5.58, 14.29, 41.24], [1.22, 12.82, 40.04], [6.32, 1.15, 40.13], [0.84, 0.24, 40.17], [3.05, 13.73, 40.16], [5.6, 14.28, 38.9], [1.22, 12.82, 38.13], [5.6, 14.28, 36.97], [1.95, 14.28, 36.96], [3.76, 13.37, 36.97], [0.15, 0.59, 36.97], [1.23, 12.82, 35.78], [5.6, 14.27, 35.01], [1.23, 12.81, 33.83], [6.33, 1.14, 33.82], [0.84, 0.24, 33.81], [3.06, 13.72, 33.82], [5.6, 14.27, 32.64], [1.22, 12.82, 31.89], [5.6, 14.28, 30.73], [1.95, 14.28, 30.66], [3.77, 13.37, 30.61], [0.14, 0.6, 30.63], [1.22, 12.8, 29.55], [7.04, 2.62, 41.24], [2.68, 1.15, 40.04], [0.49, 4.07, 40.13], [2.3, 3.16, 40.17], [4.51, 2.06, 40.16], [7.06, 2.61, 38.9], [2.68, 1.15, 38.13], [7.06, 2.6, 36.97], [3.41, 2.6, 36.96], [5.22, 1.7, 36.97], [1.61, 3.51, 36.97], [2.69, 1.14, 35.78], [7.06, 2.6, 35.01], [2.68, 1.14, 33.82], [0.51, 4.07, 33.81], [2.31, 3.16, 33.82], [4.52, 2.05, 33.82], [7.06, 2.6, 32.66], [2.68, 1.15, 31.89], [7.05, 2.61, 30.76], [3.4, 2.61, 30.69], [5.22, 1.7, 30.61], [1.59, 3.5, 30.65], [2.69, 1.16, 29.54], [1.2, 5.53, 41.24], [4.13, 4.07, 40.04], [1.95, 6.99, 40.13], [3.76, 6.08, 40.17], [5.97, 4.98, 40.16], [1.22, 5.53, 38.9], [4.14, 4.06, 38.13], [1.23, 5.52, 36.97], [4.87, 5.52, 36.96], [6.68, 4.62, 36.97], [3.07, 6.42, 36.97], [4.15, 4.06, 35.78], [1.23, 5.52, 35.01], [4.14, 4.06, 33.83], [1.95, 6.97, 33.81], [3.76, 6.08, 33.84], [5.99, 4.97, 33.83], [1.24, 5.52, 32.61], [4.13, 4.07, 31.9], [1.19, 5.52, 30.64], [4.85, 5.53, 30.68], [6.65, 4.61, 30.68], [3.04, 6.42, 30.62], [4.14, 4.06, 29.56], [2.66, 8.45, 41.24], [5.59, 6.99, 40.04], [3.41, 9.91, 40.13], [5.22, 9.0, 40.17], [0.13, 7.89, 40.16], [2.68, 8.44, 38.9], [5.6, 6.98, 38.13], [2.69, 8.44, 36.97], [6.33, 8.44, 36.96], [0.84, 7.54, 36.97], [4.52, 9.34, 36.97], [5.6, 6.98, 35.78], [2.69, 8.44, 35.01], [5.6, 6.98, 33.83], [3.41, 9.89, 33.82], [5.22, 9.0, 33.82], [0.15, 7.88, 33.82], [2.68, 8.43, 32.64], [5.58, 6.99, 31.9], [2.66, 8.42, 30.73], [6.31, 8.44, 30.67], [0.82, 7.53, 30.63], [4.49, 9.34, 30.62], [5.58, 6.98, 29.57], [4.12, 11.37, 41.24], [7.05, 9.9, 40.04], [4.86, 12.82, 40.13], [6.68, 11.91, 40.17], [1.59, 10.81, 40.16], [4.14, 11.36, 38.9], [7.06, 9.9, 38.13], [4.14, 11.36, 36.97], [0.5, 11.36, 36.96], [2.3, 10.45, 36.97], [5.98, 12.26, 36.97], [7.06, 9.9, 35.78], [4.15, 11.36, 35.01], [7.06, 9.89, 33.83], [4.87, 12.82, 33.82], [6.68, 11.91, 33.82], [1.6, 10.8, 33.82], [4.14, 11.35, 32.66], [7.05, 9.9, 31.89], [4.13, 11.35, 30.75], [0.49, 11.36, 30.69], [2.29, 10.44, 30.63], [5.97, 12.27, 30.62], [7.01, 9.92, 29.56]], "relaxed_positions_A": [[3.63, 14.59, 7.0], [3.64, 3.64, 6.76], [3.65, 3.65, 9.26], [1.9, 5.39, 9.28], [5.39, 1.89, 9.28], [1.91, 1.89, 9.29], [5.39, 5.4, 9.27], [3.65, 3.65, 11.74], [0.01, 3.65, 11.86], [3.65, 14.59, 11.92], [7.29, 14.59, 12.02], [0.0, 0.0, 14.5], [5.55, 1.75, 14.5], [1.75, 5.55, 14.5], [5.55, 5.55, 14.5], [1.75, 1.75, 14.5], [0.0, 0.0, 16.97], [3.65, 0.0, 17.08], [7.3, 3.65, 17.08], [3.65, 3.65, 17.18], [3.65, 3.65, 19.65], [1.9, 5.4, 19.65], [5.4, 1.9, 19.65], [1.9, 1.9, 19.65], [5.4, 5.4, 19.65], [3.64, 3.73, 22.12], [-0.01, 3.6, 22.1], [3.62, 0.0, 22.21], [7.23, -0.01, 22.23], [7.23, 0.16, 24.75], [5.47, 1.86, 24.45], [3.23, 5.95, 25.64], [7.17, 5.47, 24.98], [1.64, 1.92, 24.48], [7.13, 0.37, 27.17], [3.54, 2.63, 27.12], [3.63, 7.29, 7.0], [3.64, 10.94, 6.76], [3.65, 10.94, 9.26], [1.9, 12.69, 9.28], [5.39, 9.19, 9.28], [1.91, 9.19, 9.29], [5.39, 12.69, 9.27], [3.65, 10.94, 11.74], [0.01, 10.94, 11.86], [3.65, 7.29, 11.92], [7.29, 7.29, 12.02], [0.0, 7.3, 14.5], [5.55, 9.05, 14.5], [1.75, 12.84, 14.5], [5.55, 12.84, 14.5], [1.75, 9.05, 14.5], [0.0, 7.3, 16.97], [3.65, 7.3, 17.08], [0.0, 10.94, 17.08], [3.65, 10.94, 17.18], [3.65, 10.94, 19.65], [1.9, 12.69, 19.65], [5.4, 9.19, 19.65], [1.9, 9.19, 19.65], [5.4, 12.69, 19.65], [3.67, 10.9, 22.14], [0.05, 11.1, 22.28], [3.8, 7.27, 22.49], [1.55, 8.76, 24.68], [1.12, 7.0, 26.41], [6.38, 8.11, 26.9], [1.79, 13.09, 24.71], [5.59, 12.89, 24.76], [2.51, 8.39, 28.18], [0.98, 5.23, 28.25], [0.39, 11.25, 27.13], [5.49, 14.23, 41.15], [1.12, 12.77, 39.95], [6.23, 1.1, 40.04], [0.75, 0.19, 40.08], [2.95, 13.68, 40.07], [5.51, 14.22, 38.81], [1.13, 12.76, 38.04], [5.51, 14.22, 36.88], [1.86, 14.22, 36.88], [3.67, 13.32, 36.88], [0.05, 0.53, 36.88], [1.13, 12.76, 35.69], [5.51, 14.22, 34.92], [1.13, 12.76, 33.74], [6.24, 1.09, 33.75], [0.76, 0.18, 33.74], [2.97, 13.67, 33.74], [5.51, 14.22, 32.58], [1.13, 12.76, 31.81], [5.51, 14.21, 30.68], [1.86, 14.22, 30.62], [3.67, 13.3, 30.57], [0.05, 0.53, 30.59], [1.14, 12.75, 29.48], [6.95, 2.56, 41.15], [2.58, 1.1, 39.95], [0.39, 4.01, 40.04], [2.21, 3.1, 40.08], [4.41, 2.0, 40.07], [6.97, 2.55, 38.81], [2.59, 1.09, 38.04], [6.97, 2.55, 36.88], [3.32, 2.55, 36.88], [5.13, 1.64, 36.88], [1.51, 3.45, 36.88], [2.59, 1.09, 35.69], [6.97, 2.55, 34.92], [2.59, 1.09, 33.74], [0.41, 4.02, 33.75], [2.22, 3.1, 33.75], [4.43, 2.0, 33.74], [6.97, 2.55, 32.59], [2.59, 1.08, 31.81], [6.96, 2.54, 30.69], [3.31, 2.54, 30.64], [5.13, 1.63, 30.57], [1.5, 3.44, 30.63], [2.6, 1.08, 29.47], [1.11, 5.48, 41.15], [4.04, 4.01, 39.95], [1.85, 6.93, 40.04], [3.67, 6.02, 40.08], [5.87, 4.92, 40.07], [1.13, 5.47, 38.81], [4.05, 4.01, 38.04], [1.13, 5.47, 36.88], [4.78, 5.47, 36.88], [6.59, 4.56, 36.88], [2.97, 6.37, 36.88], [4.05, 4.01, 35.69], [1.13, 5.46, 34.92], [4.05, 4.0, 33.75], [1.86, 6.92, 33.74], [3.67, 6.02, 33.75], [5.89, 4.92, 33.75], [1.14, 5.47, 32.57], [4.04, 4.0, 31.82], [1.11, 5.45, 30.62], [4.76, 5.47, 30.64], [6.56, 4.55, 30.64], [2.96, 6.36, 30.62], [4.06, 4.01, 29.49], [2.57, 8.4, 41.15], [5.5, 6.93, 39.95], [3.31, 9.85, 40.04], [5.13, 8.94, 40.08], [0.04, 7.84, 40.07], [2.59, 8.39, 38.81], [5.51, 6.93, 38.04], [2.59, 8.39, 36.88], [6.24, 8.38, 36.88], [0.75, 7.48, 36.88], [4.43, 9.29, 36.88], [5.51, 6.92, 35.69], [2.59, 8.38, 34.92], [5.51, 6.92, 33.75], [3.32, 9.83, 33.74], [5.13, 8.93, 33.75], [0.05, 7.83, 33.75], [2.6, 8.38, 32.55], [5.5, 6.92, 31.82], [2.56, 8.37, 30.6], [6.22, 8.37, 30.62], [0.72, 7.47, 30.62], [4.42, 9.28, 30.59], [5.48, 6.91, 29.5], [4.03, 11.31, 41.15], [6.96, 9.85, 39.95], [4.77, 12.77, 40.04], [6.59, 11.86, 40.08], [1.5, 10.76, 40.07], [4.05, 11.31, 38.81], [6.97, 9.84, 38.04], [4.05, 11.3, 36.88], [0.4, 11.3, 36.88], [2.21, 10.4, 36.88], [5.89, 12.21, 36.88], [6.97, 9.84, 35.69], [4.05, 11.3, 34.92], [6.97, 9.84, 33.74], [4.78, 12.76, 33.75], [6.59, 11.85, 33.74], [1.51, 10.75, 33.74], [4.06, 11.29, 32.58], [6.96, 9.84, 31.82], [4.04, 11.29, 30.68], [0.4, 11.29, 30.64], [2.2, 10.39, 30.6], [5.88, 12.2, 30.57], [6.93, 9.85, 29.49]], "largest_force_eV_per_A": 0.061}, "notes_on_the_results": {"warnings": ["Cs₂ZrCl₆'s bare levels, and so the dipole, are those of its partly filled plane, and may be far from a real surface's. So may the line-up, where the crystals hardly bond.", "The joined cell has rearranged, moving an atom of Cs in Cs₂ZrCl₆ by 3.7 Å, and another search could end elsewhere."]}, "run_times": ["structure search with the learned potential PET-MAD and D3 (192 atoms): 625 s on 16 vCPUs (Intel Xeon).", "r²SCAN+rVV10 potentials and edges of a bulk crystal in our DFT code (9 atoms): 8 s on 16 vCPUs (AMD EPYC).", "HSE06 band edges of a bulk crystal in our DFT code (9 atoms): 10 s on 16 vCPUs (AMD EPYC).", "r²SCAN+rVV10 relaxation of a slab in our DFT code, 3 runs (72 to 192 atoms): 26 to 681 s each on 16 vCPUs (AMD EPYC).", "r²SCAN+rVV10 single point of a slab in our DFT code (192 atoms): 223 s on 60 vCPUs (AMD EPYC).", "r²SCAN+rVV10 single point of a slab in our DFT code, 2 runs (72 to 120 atoms): 44 to 101 s each on 16 vCPUs (AMD EPYC)."]}